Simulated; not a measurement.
{"title": "An anion takes a neighbour's proton and leaves (the surface: bare amorphous InGaZnO₄; the earlier steps: 2 × HBr; the atom: OH)", "sort": "an anion takes a neighbour's proton and leaves", "series": [{"series": "An anion takes a neighbour's proton and leaves (the earlier steps: 2 × HBr)", "what_changes": "the surface and its site", "here": "bare amorphous InGaZnO₄; OH"}], "method": "The structures were to be converged with r²SCAN+rVV10 on a slab, in VASP 6.6.1, after any search for them with a learned potential.", "no_result": "The step wasn't searched, since no OH of the relaxed surface has OH within 4.8 Å. That is a limit of the search, and doesn't show that the step can't happen.", "run_times": ["search for the lowest product with the learned potential PET-MAD and D3(BJ), 2 runs (95 to 97 atoms): 304 to 393 s each on 16 vCPUs (AMD EPYC, Intel Xeon).", "r²SCAN+rVV10 relaxation in VASP, with the learned potential PET-MAD choosing the steps, 5 runs (93 to 97 atoms): 575 to 2,719 s each on 32 vCPUs (AMD EPYC, Intel Xeon).", "r²SCAN+rVV10 single point in VASP, after a rough start in RPBE, 5 runs (93 to 97 atoms): 612 to 781 s each on 32 vCPUs (AMD EPYC).", "r²SCAN+rVV10 relaxation of a molecule in VASP, with the learned potential PET-MAD choosing the steps (2 atoms): 61 s on 8 vCPUs (AMD EPYC).", "r²SCAN+rVV10 single point of a molecule in VASP, after a rough start in RPBE (2 atoms): 95 s on 8 vCPUs (AMD EPYC).", "relaxations with the learned potential PET-MAD and D3(BJ) (97 atoms): 402 s on 8 vCPUs (AMD EPYC)."]}